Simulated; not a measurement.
{"material": "P6₃mc ZnO(11-20) on Fm-3m Ba₂MgWO₆(111)", "family": "junctions of semiconductors and insulators", "design": {"substrate": "Ba2MgWO6", "film": "ZnO", "fit": 1}, "method": "One abrupt interface between two stoichiometric slabs in vacuum, at 0 K, with the film strained to the substrate. Indices are on the axes of each space group's standard setting. Each crystal was relaxed beforehand in r²SCAN+rVV10 in VASP. The learned potential PET-MAD ranked its faces and endings, and with D3 chose the arrangement, and but for magnetic metals and some other magnets set the film's thinning and inner displacements and each slab's far face, which DFT holds as they are. r²SCAN+rVV10 in our DFT code (PAW, 480 eV, dipole correction) relaxed up to 6 Å on each side of the interface, and the same atoms of each slab alone, for up to three pairs of endings. The values are those of the pair with the highest work of separation less the cost of its two cuts, which is the potential's less what the bare slabs gain in DFT. Band edges are those of the unstrained bulk crystals in HSE06, plus any spin–orbit shift from r²SCAN in VASP, lined up by the atoms' potentials in each slab's middle, and followed to the interface along any field there.", "check_against_measurements": {"summary": "The valence offsets were compared with published measurements on 103 pairs, whatever face was measured, and the conduction offsets on 40, many of them derived from measured gaps. They were 0.91 and 0.93 eV off (root mean square). Half of the valence offsets were within 0.38 eV, but 19 missed by over 1 eV, and the worst by 3.9 eV. Sorted afterwards, those with a face that is said to be made neutral by a partly filled plane, or with a warning of a field, did no better than predicting no change, and those with a gap of over 6 eV were about 1.2 eV off. The work and the dipole are unchecked. About a fifth of the library was added after this comparison: most of its magnets, ordered alloys and semimetals, every crystal of over 24 atoms, and those with Pr, Nd or a noble gas.", "properties": {"valence offset": {"bar": "missed, with a mean error in a change of 0.92 eV, against a bar of 0.35 and 1.76 for predicting no change", "least_change_taken_as_resolved": "0.95 eV"}, "conduction offset": {"bar": "missed, with a mean error in a change of 0.70 eV, against a bar of 0.35 and 1.42 for predicting no change", "least_change_taken_as_resolved": "0.95 eV"}}}, "known_limit": "Our DFT code often warns that a k-mesh, which is shifted off Γ, lacks the crystal's symmetry. For 107 bulk crystals with that warning, the HSE06 gaps were within 0.1 eV of VASP's. Its effect on the slabs is untested.", "warnings": ["Nothing tests how far the two crystals would react in time, or whether this interface could be grown. Other faces, endings or oxygen contents can give very different values."], "caution": "Some of these results are doubtful; see the notes after them.", "substrate": {"formula": "Ba2MgWO6", "space_group": "Fm-3m", "lattice_lengths_A": [8.076, 8.076, 8.076], "face": "(111)", "cells_in_the_ending": 2, "outer_planes_before_relaxing": "Mg, Ba₂O₆ at 1.2 Å, W₂ at 2.3 Å", "on_the_relaxed_bare_face": "each element's outermost atom lies at a depth of 0.0 Å for Mg, 0.6 Å for O, 0.7 Å for Ba and 1.8 Å for W", "hse06_gap_eV": 4.29, "r2scan_rvv10_gap_without_spin_orbit_coupling_eV": 3.31, "spin_orbit_coupling_included": true, "bare_ionisation_energy_eV": 5.01, "bare_electron_affinity_eV": 0.72}, "film": {"formula": "ZnO", "space_group": "P6_3mc", "lattice_lengths_A": [3.232, 3.232, 5.202], "face": "(11-20)", "cells_in_the_ending": 1, "outer_planes_before_relaxing": "Zn₂O₂, Zn₂O₂ at 1.6 Å", "on_the_relaxed_bare_face": "each element's outermost atom lies at a depth of 0.0 Å for O and 0.2 Å for Zn", "note": "The lattice lengths are the unstrained crystal's, and the bare levels the strained film's.", "hse06_gap_eV": 2.52, "r2scan_rvv10_gap_without_spin_orbit_coupling_eV": 1.19, "spin_orbit_coupling_included": true, "bare_ionisation_energy_eV": 7.14, "bare_electron_affinity_eV": 4.62}, "fit": "2 cells of ZnO(11-20) on 2 of Ba₂MgWO₆(111), with [1-100] along [1-10], in 56.5 Å² and 192 atoms; the film is strained by +2.0% and −4.9% in the plane and +1.5% along its normal", "values": {"valence_offset_eV": 0.98, "conduction_offset_eV": -0.79, "work_of_separation_J_per_m2": 1.38, "shortest_distance_across_A": 2.04, "interface_dipole_eV": 3.11, "alignment": "straddling (type I), with the lower conduction edge in ZnO and the higher valence edge in ZnO"}, "standard_errors": {}, "definitions": {"valence_offset_eV": "The film's valence edge less the substrate's.", "conduction_offset_eV": "The film's conduction edge less the substrate's.", "work_of_separation_J_per_m2": "The energy to part the interface into two relaxed slabs, with the film still strained.", "shortest_distance_across_A": "The shortest distance between an atom of the substrate and one of the film.", "interface_dipole_eV": "How far joining raises the film's levels against the substrate's, from where a common vacuum level puts them."}, "search": ["the learned potential PET-MAD, with D3's dispersion, relaxed 32 placings, and has a work of separation of 1.41 J/m² for this one", "Ba₂MgWO₆(111) is made neutral by a partly filled outer plane, and ends, before relaxing and in 2 cells of its face, in Mg, Ba₂O₆ at 1.2 Å, W₂ at 2.3 Å", "ZnO ends, before relaxing and in one cell of its face, in Zn₂O₂, Zn₂O₂ at 1.6 Å"], "other_endings": [], "bonding": "shortest distance across 2.04 Å (Zn–O, the film's atom first); contacts within 1.17 times their covalent radii and 0.7 Å of both atoms' shortest: Zn–O 7.1 per nm² at 2.04–2.14 Å, O–Mg 3.5 per nm² at 2.11–2.17 Å, O–Ba 5.3 per nm² at 2.67–2.95 Å, Zn–Ba 1.8 per nm² at 3.05 Å", "structure": {"cell_A": [[-2.855, 4.945, 0.0], [-8.566, -4.945, 0.0], [0.0, 0.0, 53.76]], "symbols": "Mg Ba Ba O O O O O O W W O O O O O O Ba Ba Mg Mg Ba Ba O O O O O O W W O O O O O O Ba Ba Mg Mg Ba Ba O O O O O O W W O O O O O O Ba Ba Mg Mg Ba Ba O O O O O O W W O O O O O O Ba Ba Mg Zn Zn O O Zn Zn O O Zn Zn O O Zn Zn O O Zn Zn O O Zn Zn O O Zn Zn O O Zn Zn O O Zn Zn O O Zn Zn O O Zn Zn O O Zn Zn O O Zn Zn O O Zn Zn O O Zn Zn O O Zn Zn O O Zn Zn O O Zn Zn O O Zn Zn O O Zn Zn O O Zn Zn O O Zn Zn O O Zn Zn O O Zn Zn O O Zn Zn O O Zn Zn O O Zn Zn O O Zn Zn O O", "substrate_atoms": 80, "positions_from_the_learned_potential_A": [[-2.86, -1.65, 6.65], [-11.29, 0.07, 7.3], [-5.85, -0.08, 7.42], [-7.06, -2.51, 7.43], [-8.56, 0.09, 7.43], [-7.22, 2.43, 7.27], [-4.2, 2.42, 7.22], [-2.86, 0.1, 7.21], [-1.51, 2.43, 7.37], [-8.6, 1.63, 8.43], [-2.82, 1.67, 8.38], [-7.16, 0.88, 9.58], [-5.67, -1.7, 9.58], [-9.94, 0.85, 9.59], [-1.5, 0.82, 9.51], [-2.89, 3.23, 9.52], [-4.24, 0.85, 9.5], [-5.73, 3.28, 9.73], [-8.56, -1.64, 9.58], [-11.42, 0.0, 10.78], [-5.71, -0.0, 10.77], [-8.57, 1.65, 11.96], [-2.86, 1.65, 11.96], [-4.22, -0.86, 12.01], [-5.71, 1.72, 12.01], [-1.49, -0.86, 12.01], [-9.93, -0.86, 12.01], [-8.57, -3.22, 12.01], [-7.2, -0.86, 12.01], [-2.86, -1.65, 13.12], [-8.57, -1.65, 13.12], [-4.35, 2.51, 14.24], [-2.86, -0.07, 14.24], [-4.22, -2.44, 14.24], [-7.2, -2.44, 14.24], [-8.57, -0.07, 14.24], [-9.93, -2.44, 14.24], [-11.42, -0.0, 14.29], [-5.71, -0.0, 14.29], [-5.71, -3.3, 15.45], [-2.86, 1.65, 15.45], [-2.86, -1.65, 16.62], [-8.57, -1.65, 16.62], [-1.36, 0.79, 16.67], [-2.86, 3.37, 16.67], [-7.2, -4.16, 16.67], [-7.08, 0.79, 16.67], [-5.71, -1.58, 16.67], [-4.35, 0.79, 16.67], [-11.42, -0.0, 17.79], [-5.71, -0.0, 17.79], [-10.06, -0.79, 18.9], [-8.57, -3.37, 18.9], [-1.36, -0.79, 18.9], [-4.35, -0.79, 18.9], [-5.71, 1.58, 18.9], [-7.08, -0.79, 18.9], [-5.71, -3.3, 18.95], [-2.86, 1.65, 18.95], [-5.7, 3.29, 20.11], [-8.57, -1.64, 20.14], [-11.41, -0.0, 21.26], [-5.73, 0.01, 21.24], [-7.04, -2.56, 21.21], [-8.52, 0.04, 21.43], [-7.16, 2.38, 21.39], [-4.2, 2.47, 21.41], [-2.83, 0.09, 21.28], [-1.52, 2.52, 21.42], [-5.79, -3.25, 22.47], [-2.83, 1.58, 22.5], [-7.36, 0.91, 23.85], [-5.84, -1.61, 23.37], [-7.22, -3.97, 23.45], [-1.42, 0.82, 23.46], [-2.9, 3.04, 23.85], [-4.21, 0.7, 23.48], [-5.7, 3.27, 23.51], [-8.64, -1.61, 23.74], [-5.65, -0.01, 24.7], [-5.22, 0.89, 46.86], [-2.33, 0.83, 46.86], [-2.66, 2.66, 47.11], [-3.8, -0.31, 47.11], [-3.77, -1.37, 45.5], [-3.56, 3.21, 45.49], [-1.22, 0.15, 45.44], [-5.25, 2.19, 45.44], [-5.21, 1.11, 43.79], [-2.13, 0.72, 43.79], [-2.66, 2.61, 43.82], [-3.84, -0.29, 43.83], [-3.78, -1.35, 42.18], [-3.55, 3.19, 42.18], [-1.21, 0.14, 42.18], [-5.26, 2.2, 42.18], [-5.21, 1.13, 40.54], [-2.12, 0.72, 40.54], [-2.64, 2.61, 40.54], [-3.83, -0.27, 40.54], [-3.78, -1.35, 38.9], [-3.55, 3.19, 38.9], [-1.21, 0.14, 38.9], [-5.26, 2.2, 38.9], [-5.21, 1.13, 37.26], [-2.12, 0.72, 37.26], [-2.64, 2.61, 37.26], [-3.83, -0.27, 37.26], [-3.78, -1.35, 35.62], [-3.55, 3.19, 35.62], [-1.21, 0.14, 35.61], [-5.26, 2.2, 35.62], [-5.21, 1.13, 33.98], [-2.12, 0.72, 33.97], [-2.64, 2.61, 33.97], [-3.83, -0.27, 33.97], [-3.78, -1.35, 32.33], [-3.55, 3.19, 32.33], [-1.21, 0.14, 32.33], [-5.26, 2.2, 32.33], [-5.21, 1.13, 30.71], [-2.07, 0.72, 30.67], [-2.65, 2.59, 30.69], [-3.82, -0.22, 30.77], [-3.81, -1.4, 29.25], [-3.5, 3.14, 29.01], [-1.12, 0.08, 29.1], [-5.26, 2.2, 29.06], [-5.27, 0.91, 27.59], [-1.9, 0.66, 27.42], [-2.56, 2.49, 27.4], [-3.72, -0.2, 27.72], [-3.38, -1.61, 26.49], [-3.5, 2.64, 25.75], [-1.56, -0.5, 25.89], [-5.28, 1.76, 25.8], [-9.5, -1.59, 46.86], [-6.61, -1.64, 46.86], [-6.94, 0.19, 47.11], [-8.08, -2.78, 47.11], [-8.06, -3.84, 45.5], [-7.85, 0.74, 45.49], [-5.5, -2.32, 45.44], [-9.54, -0.28, 45.44], [-9.49, -1.37, 43.79], [-6.42, -1.75, 43.79], [-6.94, 0.14, 43.82], [-8.12, -2.76, 43.83], [-8.06, -3.82, 42.18], [-7.83, 0.72, 42.18], [-5.49, -2.34, 42.18], [-9.54, -0.27, 42.18], [-9.49, -1.35, 40.54], [-6.4, -1.76, 40.54], [-6.92, 0.14, 40.54], [-8.12, -2.75, 40.54], [-8.06, -3.82, 38.9], [-7.83, 0.72, 38.9], [-5.49, -2.34, 38.9], [-9.54, -0.27, 38.9], [-9.49, -1.35, 37.26], [-6.4, -1.76, 37.26], [-6.92, 0.14, 37.26], [-8.12, -2.75, 37.26], [-8.06, -3.82, 35.62], [-7.83, 0.72, 35.62], [-5.49, -2.34, 35.61], [-9.54, -0.27, 35.62], [-9.49, -1.35, 33.98], [-6.4, -1.76, 33.97], [-6.92, 0.14, 33.97], [-8.12, -2.75, 33.97], [-8.06, -3.82, 32.33], [-7.83, 0.72, 32.33], [-5.49, -2.34, 32.33], [-9.54, -0.27, 32.33], [-9.51, -1.34, 30.68], [-6.45, -1.74, 30.72], [-6.94, 0.17, 30.66], [-8.14, -2.74, 30.69], [-8.04, -3.75, 28.97], [-7.9, 0.76, 29.03], [-5.56, -2.28, 29.05], [-9.57, -0.26, 29.06], [-9.5, -1.27, 27.36], [-6.55, -1.66, 27.41], [-7.12, 0.28, 27.27], [-8.17, -2.69, 27.35], [-8.52, -4.84, 24.85], [-8.29, 1.19, 25.76], [-5.26, -1.78, 25.91], [-9.65, -0.19, 25.77]], "relaxed_positions_A": [[-2.86, -1.65, 6.65], [-11.29, 0.07, 7.3], [-5.85, -0.08, 7.42], [-7.06, -2.51, 7.43], [-8.56, 0.09, 7.43], [-7.22, 2.43, 7.27], [-4.2, 2.42, 7.22], [-2.86, 0.1, 7.21], [-1.51, 2.43, 7.37], [-8.6, 1.63, 8.43], [-2.82, 1.67, 8.38], [-7.16, 0.88, 9.58], [-5.67, -1.7, 9.58], [-9.94, 0.85, 9.59], [-1.5, 0.82, 9.51], [-2.89, 3.23, 9.52], [-4.24, 0.85, 9.5], [-5.73, 3.28, 9.73], [-8.56, -1.64, 9.58], [-11.42, 0.0, 10.78], [-5.71, -0.0, 10.77], [-8.57, 1.65, 11.96], [-2.86, 1.65, 11.96], [-4.22, -0.86, 12.01], [-5.71, 1.72, 12.01], [-1.49, -0.86, 12.01], [-9.93, -0.86, 12.01], [-8.57, -3.22, 12.01], [-7.2, -0.86, 12.01], [-2.86, -1.65, 13.12], [-8.57, -1.65, 13.12], [-4.35, 2.51, 14.24], [-2.86, -0.07, 14.24], [-4.22, -2.44, 14.24], [-7.2, -2.44, 14.24], [-8.57, -0.07, 14.24], [-9.93, -2.44, 14.24], [-11.42, 0.0, 14.29], [-5.71, 0.0, 14.29], [-5.71, -3.3, 15.45], [-2.86, 1.65, 15.45], [-2.86, -1.65, 16.62], [-8.57, -1.65, 16.62], [-1.36, 0.79, 16.67], [-2.86, 3.37, 16.67], [-7.2, -4.16, 16.67], [-7.08, 0.79, 16.67], [-5.71, -1.58, 16.67], [-4.35, 0.79, 16.67], [-11.42, 0.0, 17.79], [-5.71, 0.0, 17.79], [-10.06, -0.79, 18.9], [-8.57, -3.37, 18.9], [-1.36, -0.79, 18.9], [-4.35, -0.79, 18.9], [-5.71, 1.58, 18.9], [-7.08, -0.79, 18.9], [-5.71, -3.3, 18.95], [-2.86, 1.65, 18.95], [-5.7, 3.29, 20.12], [-8.57, -1.64, 20.15], [-11.41, -0.01, 21.27], [-5.73, 0.01, 21.24], [-7.04, -2.56, 21.21], [-8.51, 0.04, 21.43], [-7.16, 2.37, 21.4], [-4.2, 2.47, 21.41], [-2.83, 0.09, 21.29], [-1.52, 2.52, 21.41], [-5.79, -3.25, 22.47], [-2.83, 1.58, 22.5], [-7.37, 0.91, 23.85], [-5.85, -1.61, 23.37], [-7.23, -3.98, 23.44], [-1.42, 0.82, 23.46], [-2.9, 3.04, 23.84], [-4.21, 0.7, 23.47], [-5.7, 3.27, 23.51], [-8.66, -1.61, 23.74], [-5.65, -0.01, 24.7], [-5.22, 0.88, 46.86], [-2.33, 0.83, 46.86], [-2.66, 2.66, 47.11], [-3.8, -0.31, 47.11], [-3.77, -1.37, 45.5], [-3.56, 3.21, 45.5], [-1.22, 0.15, 45.44], [-5.25, 2.19, 45.44], [-5.21, 1.11, 43.8], [-2.13, 0.72, 43.79], [-2.65, 2.61, 43.83], [-3.84, -0.29, 43.83], [-3.78, -1.35, 42.18], [-3.54, 3.19, 42.18], [-1.21, 0.13, 42.18], [-5.26, 2.2, 42.18], [-5.21, 1.12, 40.54], [-2.12, 0.72, 40.54], [-2.64, 2.61, 40.54], [-3.83, -0.28, 40.54], [-3.78, -1.35, 38.9], [-3.54, 3.19, 38.9], [-1.21, 0.13, 38.9], [-5.26, 2.2, 38.9], [-5.21, 1.12, 37.26], [-2.12, 0.72, 37.26], [-2.64, 2.61, 37.26], [-3.83, -0.28, 37.26], [-3.78, -1.35, 35.62], [-3.54, 3.19, 35.62], [-1.21, 0.13, 35.62], [-5.26, 2.2, 35.62], [-5.21, 1.12, 33.98], [-2.12, 0.72, 33.98], [-2.64, 2.61, 33.98], [-3.83, -0.28, 33.98], [-3.78, -1.35, 32.34], [-3.54, 3.19, 32.34], [-1.21, 0.13, 32.34], [-5.26, 2.2, 32.34], [-5.2, 1.13, 30.71], [-2.07, 0.72, 30.67], [-2.65, 2.59, 30.69], [-3.81, -0.22, 30.78], [-3.81, -1.4, 29.27], [-3.49, 3.14, 29.0], [-1.11, 0.08, 29.11], [-5.26, 2.2, 29.05], [-5.26, 0.9, 27.59], [-1.9, 0.65, 27.42], [-2.54, 2.49, 27.39], [-3.72, -0.21, 27.73], [-3.37, -1.62, 26.51], [-3.5, 2.64, 25.75], [-1.56, -0.5, 25.89], [-5.27, 1.76, 25.79], [-9.5, -1.59, 46.86], [-6.61, -1.64, 46.86], [-6.94, 0.18, 47.11], [-8.08, -2.78, 47.11], [-8.06, -3.85, 45.5], [-7.85, 0.74, 45.5], [-5.5, -2.32, 45.44], [-9.53, -0.28, 45.44], [-9.49, -1.37, 43.8], [-6.42, -1.75, 43.79], [-6.94, 0.14, 43.83], [-8.12, -2.76, 43.83], [-8.06, -3.82, 42.18], [-7.83, 0.72, 42.18], [-5.49, -2.34, 42.18], [-9.54, -0.28, 42.18], [-9.49, -1.35, 40.54], [-6.4, -1.76, 40.54], [-6.92, 0.13, 40.54], [-8.11, -2.75, 40.54], [-8.06, -3.82, 38.9], [-7.83, 0.72, 38.9], [-5.49, -2.34, 38.9], [-9.54, -0.28, 38.9], [-9.49, -1.35, 37.26], [-6.4, -1.76, 37.26], [-6.92, 0.13, 37.26], [-8.11, -2.75, 37.26], [-8.06, -3.82, 35.62], [-7.83, 0.72, 35.62], [-5.49, -2.34, 35.62], [-9.54, -0.28, 35.62], [-9.49, -1.35, 33.98], [-6.4, -1.76, 33.98], [-6.92, 0.13, 33.98], [-8.11, -2.75, 33.98], [-8.06, -3.82, 32.34], [-7.83, 0.72, 32.34], [-5.49, -2.34, 32.34], [-9.54, -0.28, 32.34], [-9.52, -1.34, 30.68], [-6.46, -1.74, 30.72], [-6.94, 0.17, 30.65], [-8.14, -2.75, 30.69], [-8.04, -3.75, 28.97], [-7.9, 0.75, 29.03], [-5.56, -2.28, 29.05], [-9.57, -0.27, 29.05], [-9.49, -1.28, 27.36], [-6.54, -1.67, 27.42], [-7.11, 0.27, 27.26], [-8.16, -2.71, 27.33], [-8.52, -4.84, 24.85], [-8.3, 1.19, 25.75], [-5.25, -1.78, 25.91], [-9.65, -0.19, 25.77]], "largest_force_eV_per_A": 0.012}, "notes_on_the_results": {"warnings": ["Ba₂MgWO₆'s bare levels, and so the dipole, are those of its partly filled plane, and may be far from a real surface's. So may the line-up, where the crystals hardly bond.", "The joined cell has rearranged, moving an atom of Zn in ZnO by 1.4 Å, and another search could end elsewhere."]}, "run_times": ["structure search with the learned potential PET-MAD and D3 (192 atoms): 418 s on 16 vCPUs (AMD EPYC).", "r²SCAN+rVV10 potentials and edges of a bulk crystal in our DFT code, 2 runs (4 to 10 atoms): 4 to 14 s each on 16 vCPUs (AMD EPYC).", "HSE06 band edges of a bulk crystal in our DFT code, 2 runs (4 to 10 atoms): 13 to 14 s each on 16 vCPUs (AMD EPYC, Intel Xeon).", "r²SCAN+rVV10 relaxation of a slab in our DFT code, 3 runs (80 to 192 atoms): 88 to 583 s each on 16 vCPUs (AMD EPYC).", "r²SCAN+rVV10 single point of a slab in our DFT code, 3 runs (80 to 192 atoms): 26 to 244 s each on 16 vCPUs (AMD EPYC, Intel Xeon)."]}